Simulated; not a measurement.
{"series": "Adsorption of the hydrides of C, N, O and F on β-Si₃N₄(0001) with 6.0 NH₂ and 6.0 NH per nm²", "what_changes": "the element", "about": "These values are gathered from the members' own records, and the series may have further members that aren't given here. A pair of members is compared in the methods that have both. The methods disagree on it if two put it in opposite orders, each by more than any stated margin, and it's otherwise too close to tell if one is within that margin. Signs are counted likewise. A percentage is null where the mean size is within the margin. Agreement between methods doesn't show that they're right.", "quantities": [{"quantity": "adsorption energy, in eV", "methods_and_checks": ["Plane-wave PAW DFT, with one adsorbate in a periodic slab's cell. A learned potential proposed the poses, r²SCAN+rVV10 relaxed the best, and the other functionals took its lowest structure, which they relaxed again on metals and left as it was elsewhere, so another form may be lower in them. Each value is for the lowest structure found in which the adsorbate stays whole, counted from the clean slab and the free adsorbate, and is negative for binding. A member that reacted in every start, or in effect in its lowest structure, is missing. Reactions weren't searched for and no barrier was calculated, so a member with no remark on a lower product may be only metastable too. Members can also differ in their cell, as each one's coverage shows, and unlike surfaces in their slab's thickness and in how fully they're ended."], "members": [{"member": "CH4", "note": "0.7 per nm²; no bond to the surface; its class is unchecked against measurements", "r²SCAN+rVV10": -0.15, "rev-vdW-DF2": -0.12, "RPBE-D3": -0.15, "HSE06-D3": -0.16, "ωB97M-V": -0.15}, {"member": "NH3", "note": "0.7 per nm²; hydrogen-bonded; its class is unchecked against measurements", "r²SCAN+rVV10": -0.3, "rev-vdW-DF2": -0.24, "RPBE-D3": -0.31, "HSE06-D3": -0.29, "ωB97M-V": -0.27}, {"member": "H2O", "note": "0.7 per nm²; hydrogen-bonded; its class is unchecked against measurements", "r²SCAN+rVV10": -0.57, "rev-vdW-DF2": -0.47, "RPBE-D3": -0.55, "HSE06-D3": -0.51, "ωB97M-V": -0.5}, {"member": "HF", "note": "0.7 per nm²; hydrogen-bonded; its class is unchecked against measurements", "r²SCAN+rVV10": -0.8, "rev-vdW-DF2": -0.73, "RPBE-D3": -0.76, "HSE06-D3": -0.72, "ωB97M-V": -0.67}], "agreement": {"margin": 0.05, "all methods": {"on_each_member's_sign": {"agree": 4, "disagree": 0}, "on_each_pair's_order": {"agree": 6, "disagree": 0}}, "rev-vdW-DF2 against r²SCAN+rVV10": {"on_each_member's_sign": {"agree": 4, "disagree": 0}, "on_each_pair's_order": {"agree": 6, "disagree": 0}, "mean_difference": 0.065, "mean_absolute_difference_as_percent_of_the_mean_size": 14.3, "mean_absolute_difference_in_changes_between_members_as_percent_of_their_mean_size": 9.9}, "RPBE-D3 against r²SCAN+rVV10": {"on_each_member's_sign": {"agree": 4, "disagree": 0}, "on_each_pair's_order": {"agree": 6, "disagree": 0}, "mean_difference": 0.0125, "mean_absolute_difference_as_percent_of_the_mean_size": 3.8, "mean_absolute_difference_in_changes_between_members_as_percent_of_their_mean_size": 7.7}, "HSE06-D3 against r²SCAN+rVV10": {"on_each_member's_sign": {"agree": 4, "disagree": 0}, "on_each_pair's_order": {"agree": 6, "disagree": 0}, "mean_difference": 0.035, "mean_absolute_difference_as_percent_of_the_mean_size": 8.8, "mean_absolute_difference_in_changes_between_members_as_percent_of_their_mean_size": 14.4}, "ωB97M-V against r²SCAN+rVV10": {"on_each_member's_sign": {"agree": 4, "disagree": 0}, "on_each_pair's_order": {"agree": 6, "disagree": 0}, "mean_difference": 0.0575, "mean_absolute_difference_as_percent_of_the_mean_size": 12.6, "mean_absolute_difference_in_changes_between_members_as_percent_of_their_mean_size": 19.4}}}]}